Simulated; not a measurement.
{"formula": "Li2S·5H2O", "space_group": "Cmcm", "property": "orbital make-up of the electronic states", "method": {"name": "r²SCAN+rVV10, with Löwdin's projections of the states", "program": "our DFT code", "known_error": "In our tests on 61 crystals, our DFT code and VASP agreed within 0.05 eV on a centre and 1 point on a share nine times in ten, but another choice of orbitals often changes a share by 10 to 60% of itself, and typically moves a centre by 0.1 eV, or by 0.3 for an early metal's d and 0.7 for a metal's p."}, "notes": ["Our DFT code projects the states on free atoms' orbitals, made orthogonal by Löwdin's method, and our own script averages over energy, so counts and shares are approximate.", "A shell's centre is the mean energy of the middle 80% of its filled states, over all its element's atoms, and its marks are the means around their 10% and 90% points. Its count includes its share of the bonds, so a formally empty shell has one too.", "What a shell has below the lowest energy that is counted, as in the 2s bands of N, O and F, is left out, so its count can be short.", "Energies are from the valence-band top, and states are counted down to −12 eV. A shell may have gaps between its marks, so its centre is a mean and needn't be a level. Weight in a distant band can pull a mark far out, and the centre too.", "The shares of the highest filled and the lowest empty state are means over any states that are degenerate with them. Those within 0.3 eV can differ, since a flatter band nearby can outweigh that state.", "The remaining notes are on the crystal's structure and ground state.", "The gap in r²SCAN+rVV10 is typically 20 to 30% too narrow, by our tests."], "caution": "Some of these results are doubtful; see the notes after them.", "values": {"filled_shells": {"O 2p": {"electrons_per_atom": 5.0, "centre_eV": -4.47, "lower_mark_eV": -8.0, "upper_mark_eV": -1.9}, "H 1s": {"electrons_per_atom": 0.4, "centre_eV": -7.27, "lower_mark_eV": -9.4, "upper_mark_eV": -3.1}, "S 3p": {"electrons_per_atom": 5.1, "centre_eV": -0.26, "lower_mark_eV": -1.7, "upper_mark_eV": -0.1}}, "shares_within_0.3_eV_of_the_valence_band_top_percent": {"S 3p": 80, "O 2p": 14, "H 1s": 4, "the rest": 2}, "shares_within_0.3_eV_of_the_conduction_band_bottom_percent": {"H 1s": 32, "O 2p": 5, "S 3p": 1, "the rest": 62}, "shares_of_the_highest_filled_state_percent": {"S 3p": 82, "O 2p": 14, "H 1s": 3, "the rest": 1}, "shares_of_the_lowest_empty_state_percent": {"H 1s": 31, "O 2p": 3, "the rest": 65}}, "structure": {"cell": {"a": 6.028, "b": 11.544, "c": 8.246}, "sites": [["Li", "4a", 0, 0, 0], ["Li", "4c", 0, 0.4434, 0.25], ["O", "4c", 0, 0.0767, 0.25], ["O", "16h", 0.2426, 0.391, 0.0801], ["H", "8g", 0.1316, 0.1264, 0.25], ["H", "16h", 0.1723, 0.3664, 0.5221], ["H", "16h", 0.1844, 0.1785, 0.6241], ["S", "4c", 0, 0.6782, 0.25]], "relaxed_in": "r²SCAN+rVV10", "starting_structure": "a guess, made by putting other elements into another crystal's structure, and relaxing or resizing it with learned potentials"}, "ground_state": {"method": "r²SCAN+rVV10", "program": "our DFT code", "energy_above_hull_meV_per_atom": 0, "magnetic_order": "none"}, "notes_on_the_results": {"notes": ["The rest of the states lies in shells that aren't named, such as most elements' outer s, or in no orbital, as between the atoms. At the conduction-band bottom it is so large that the named shells are a poor description. Most metals' empty p shells aren't projected on, so their neighbours' counts and shares take in part of that weight."]}, "run_times": {"this_property": ["Our DFT code, r²SCAN+rVV10 single point with density of states (36 atoms, 75 k-points, 847-point k-mesh for the density of states): 37 s on 16 vCPUs (Intel Xeon)."]}}